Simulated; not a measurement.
{"material": "P6₃/mmc MoS₂(0001) on P-3m1 SnSe₂(0001)", "family": "junctions of semiconductors and insulators", "design": {"substrate": "SnSe2", "film": "MoS2", "fit": 1}, "method": "One abrupt interface between two stoichiometric slabs in vacuum, at 0 K, with the film strained to the substrate. Indices are on the axes of each space group's standard setting. Each crystal was relaxed beforehand in r²SCAN+rVV10 in VASP. The learned potential PET-MAD ranked its faces and endings, and with D3 chose the arrangement, and but for magnetic metals and some other magnets set the film's thinning and inner displacements and each slab's far face, which DFT holds as they are. r²SCAN+rVV10 in our DFT code (PAW, 480 eV, dipole correction) relaxed up to 6 Å on each side of the interface, and the same atoms of each slab alone, for up to three pairs of endings. The values are those of the pair with the highest work of separation less the cost of its two cuts, which is the potential's less what the bare slabs gain in DFT. Band edges are those of the unstrained bulk crystals in HSE06, plus any spin–orbit shift from r²SCAN in VASP, lined up by the atoms' potentials in each slab's middle, and followed to the interface along any field there.", "check_against_measurements": {"summary": "The valence offsets were compared with published measurements on 103 pairs, whatever face was measured, and the conduction offsets on 40, many of them derived from measured gaps. They were 0.91 and 0.93 eV off (root mean square). Half of the valence offsets were within 0.38 eV, but 19 missed by over 1 eV, and the worst by 3.9 eV. Sorted afterwards, those with a face that is said to be made neutral by a partly filled plane, or with a warning of a field, did no better than predicting no change, and those with a gap of over 6 eV were about 1.2 eV off. The work and the dipole are unchecked. About a fifth of the library was added after this comparison: most of its magnets, ordered alloys and semimetals, every crystal of over 24 atoms, and those with Pr, Nd or a noble gas.", "properties": {"valence offset": {"bar": "missed, with a mean error in a change of 0.92 eV, against a bar of 0.35 and 1.76 for predicting no change", "least_change_taken_as_resolved": "0.95 eV"}, "conduction offset": {"bar": "missed, with a mean error in a change of 0.70 eV, against a bar of 0.35 and 1.42 for predicting no change", "least_change_taken_as_resolved": "0.95 eV"}}}, "warnings": ["Nothing tests how far the two crystals would react in time, or whether this interface could be grown. Other faces, endings or oxygen contents can give very different values."], "caution": "Some of these results are doubtful; see the notes after them.", "substrate": {"formula": "SnSe2", "space_group": "P-3m1", "lattice_lengths_A": [3.835, 3.835, 6.22], "face": "(0001)", "cells_in_the_ending": 1, "outer_planes_before_relaxing": "Se, Sn at 1.6 Å", "on_the_relaxed_bare_face": "each element's outermost atom lies at a depth of 0.0 Å for Se and 1.6 Å for Sn", "hse06_gap_eV": 1.27, "r2scan_rvv10_gap_without_spin_orbit_coupling_eV": 0.89, "spin_orbit_coupling_included": true, "bare_ionisation_energy_eV": 6.45, "bare_electron_affinity_eV": 5.18}, "film": {"formula": "MoS2", "space_group": "P6_3/mmc", "lattice_lengths_A": [3.175, 3.175, 12.402], "face": "(0001)", "cells_in_the_ending": 1, "outer_planes_before_relaxing": "S, Mo at 1.6 Å", "on_the_relaxed_bare_face": "each element's outermost atom lies at a depth of 0.0 Å for S and 1.5 Å for Mo", "note": "The lattice lengths are the unstrained crystal's, and the bare levels the strained film's.", "hse06_gap_eV": 1.45, "r2scan_rvv10_gap_without_spin_orbit_coupling_eV": 1.01, "spin_orbit_coupling_included": true, "bare_ionisation_energy_eV": 5.95, "bare_electron_affinity_eV": 4.5}, "fit": "4 cells of MoS₂(0001) on 3 of SnSe₂(0001), with [2-1-10] along [1-100], in 38.2 Å² and 84 atoms; the film is strained by +4.6% and +4.6% in the plane and −1.8% along its normal", "values": {"valence_offset_eV": 0.5, "conduction_offset_eV": 0.67, "work_of_separation_J_per_m2": 0.26, "shortest_distance_across_A": 3.44, "interface_dipole_eV": -0.01, "alignment": "staggered (type II), with the lower conduction edge in SnSe₂ and the higher valence edge in MoS₂"}, "standard_errors": {}, "definitions": {"valence_offset_eV": "The film's valence edge less the substrate's.", "conduction_offset_eV": "The film's conduction edge less the substrate's.", "work_of_separation_J_per_m2": "The energy to part the interface into two relaxed slabs, with the film still strained.", "shortest_distance_across_A": "The shortest distance between an atom of the substrate and one of the film.", "interface_dipole_eV": "How far joining raises the film's levels against the substrate's, from where a common vacuum level puts them."}, "search": ["the learned potential PET-MAD, with D3's dispersion, relaxed 32 placings, and has a work of separation of 0.28 J/m² for this one", "SnSe₂ ends, before relaxing and in one cell of its face, in Se, Sn at 1.6 Å", "MoS₂ ends, before relaxing and in one cell of its face, in S, Mo at 1.6 Å"], "other_endings": [], "bonding": "shortest distance across 3.44 Å (S–Se, the film's atom first); contacts within 1.17 times their covalent radii and 0.7 Å of both atoms' shortest: none", "structure": {"cell_A": [[0.0, 6.642, 0.0], [-5.752, -3.321, 0.0], [0.0, 0.0, 60.48]], "symbols": "Se Sn Se Se Sn Se Se Sn Se Se Sn Se Se Sn Se Se Sn Se Se Sn Se Se Sn Se Se Sn Se Se Sn Se Se Sn Se Se Sn Se S Mo S S Mo S S Mo S S Mo S S Mo S S Mo S S Mo S S Mo S S Mo S S Mo S S Mo S S Mo S S Mo S S Mo S S Mo S S Mo S", "substrate_atoms": 36, "positions_from_the_learned_potential_A": [[-1.91, 1.11, 7.11], [-3.83, 0.0, 8.68], [-3.83, 2.22, 10.25], [-1.92, 1.11, 13.29], [-3.83, -0.0, 14.86], [-3.83, 2.21, 16.44], [-1.92, 1.11, 19.51], [-3.83, -0.0, 21.08], [-3.83, 2.21, 22.66], [-1.92, 1.11, 25.69], [-3.83, 0.01, 27.27], [-3.83, 2.22, 28.84], [-3.83, -2.21, 7.11], [-5.74, 3.32, 8.68], [-5.75, -1.1, 10.25], [-3.83, -2.21, 13.29], [0.0, 0.0, 14.86], [0.0, 2.21, 16.44], [-3.83, -2.21, 19.51], [0.0, 0.0, 21.08], [0.0, 2.21, 22.66], [-3.84, -2.21, 25.69], [-0.0, 0.0, 27.27], [-0.02, 2.23, 28.82], [-5.74, 1.11, 7.11], [-1.91, 3.32, 8.68], [-1.91, 5.54, 10.25], [0.0, 4.43, 13.29], [-1.92, 3.32, 14.86], [-1.92, 5.53, 16.44], [0.0, 4.43, 19.51], [-1.92, 3.32, 21.08], [-1.92, 5.53, 22.66], [-5.75, 1.12, 25.69], [-1.92, 3.32, 27.25], [-1.92, 5.53, 28.83], [-1.61, 4.74, 53.37], [-2.57, -0.24, 51.85], [-1.62, 4.74, 50.34], [-2.57, -0.25, 47.29], [-1.62, 4.74, 45.78], [-2.57, -0.25, 44.26], [-1.62, 4.73, 41.21], [-2.57, -0.25, 39.69], [-1.61, 4.74, 38.17], [-2.57, -0.24, 35.14], [-1.61, 4.74, 33.62], [-2.58, -0.24, 32.11], [-1.61, 1.42, 53.37], [-2.57, 3.08, 51.85], [-1.62, 1.42, 50.34], [-2.57, 3.07, 47.29], [-1.62, 1.42, 45.78], [-2.57, 3.07, 44.26], [-1.62, 1.41, 41.21], [-2.57, 3.08, 39.69], [-1.61, 1.42, 38.17], [-2.57, 3.08, 35.14], [-1.61, 1.42, 33.62], [-2.56, 3.08, 32.1], [-4.49, 3.08, 53.37], [-5.45, -1.9, 51.85], [-4.49, 3.08, 50.34], [-5.45, -1.91, 47.29], [-4.49, 3.08, 45.78], [-5.45, -1.91, 44.26], [-4.49, 3.07, 41.21], [-5.45, -1.91, 39.69], [-4.49, 3.08, 38.17], [-5.45, -1.91, 35.14], [-4.48, 3.07, 33.62], [-5.44, -1.92, 32.11], [-4.49, -0.24, 53.37], [-5.45, 1.42, 51.85], [-4.49, -0.24, 50.34], [-5.45, 1.41, 47.29], [-4.49, -0.25, 45.78], [-5.45, 1.41, 44.26], [-4.49, -0.25, 41.21], [-5.45, 1.42, 39.69], [-4.49, -0.24, 38.17], [-5.45, 1.42, 35.14], [-4.49, -0.25, 33.62], [-5.45, 1.41, 32.1]], "relaxed_positions_A": [[-1.91, 1.11, 7.11], [-3.83, 0.0, 8.68], [-3.83, 2.22, 10.25], [-1.92, 1.11, 13.29], [-3.83, 0.0, 14.86], [-3.83, 2.21, 16.44], [-1.92, 1.11, 19.51], [-3.83, 0.0, 21.08], [-3.83, 2.21, 22.66], [-1.92, 1.1, 25.68], [-3.84, 0.01, 27.25], [-3.84, 2.22, 28.83], [-3.83, -2.21, 7.11], [-5.74, 3.32, 8.68], [-5.75, -1.1, 10.25], [-3.83, -2.21, 13.29], [0.0, 0.0, 14.86], [0.0, 2.21, 16.44], [-3.83, -2.21, 19.51], [0.0, 0.0, 21.08], [0.0, 2.21, 22.66], [-3.84, -2.21, 25.68], [-0.0, -0.0, 27.25], [-0.01, 2.23, 28.81], [-5.74, 1.11, 7.11], [-1.91, 3.32, 8.68], [-1.91, 5.54, 10.25], [0.0, 4.43, 13.29], [-1.92, 3.32, 14.86], [-1.92, 5.53, 16.44], [0.0, 4.43, 19.51], [-1.92, 3.32, 21.08], [-1.92, 5.53, 22.66], [-5.75, 1.11, 25.67], [-1.92, 3.33, 27.24], [-1.92, 5.53, 28.82], [-1.61, 4.74, 53.42], [-2.57, -0.24, 51.91], [-1.61, 4.74, 50.39], [-2.57, -0.25, 47.35], [-1.61, 4.73, 45.83], [-2.57, -0.25, 44.32], [-1.61, 4.73, 41.26], [-2.57, -0.25, 39.74], [-1.61, 4.74, 38.23], [-2.57, -0.24, 35.15], [-1.61, 4.74, 33.64], [-2.58, -0.24, 32.13], [-1.61, 1.42, 53.42], [-2.57, 3.08, 51.91], [-1.61, 1.42, 50.39], [-2.57, 3.07, 47.35], [-1.61, 1.41, 45.83], [-2.57, 3.07, 44.32], [-1.61, 1.41, 41.26], [-2.57, 3.07, 39.74], [-1.61, 1.42, 38.23], [-2.57, 3.08, 35.15], [-1.61, 1.42, 33.64], [-2.56, 3.08, 32.13], [-4.49, 3.08, 53.42], [-5.45, -1.9, 51.91], [-4.49, 3.08, 50.39], [-5.45, -1.91, 47.35], [-4.49, 3.07, 45.83], [-5.45, -1.91, 44.32], [-4.49, 3.07, 41.26], [-5.45, -1.91, 39.74], [-4.49, 3.08, 38.23], [-5.44, -1.91, 35.15], [-4.48, 3.07, 33.64], [-5.44, -1.92, 32.14], [-4.49, -0.24, 53.42], [-5.45, 1.42, 51.91], [-4.49, -0.24, 50.39], [-5.45, 1.41, 47.35], [-4.49, -0.25, 45.83], [-5.45, 1.41, 44.32], [-4.49, -0.25, 41.26], [-5.45, 1.41, 39.74], [-4.49, -0.24, 38.23], [-5.45, 1.41, 35.15], [-4.49, -0.25, 33.64], [-5.45, 1.41, 32.12]], "largest_force_eV_per_A": 0.021}, "notes_on_the_results": {"warnings": ["Alone, the slab of MoS₂ has states deep in its gap, as a face that isn't fully reconstructed does. Its bare levels, the dipole and the work may therefore be far from a real surface's, and so may the line-up where the crystals hardly bond."]}, "run_times": ["structure search with the learned potential PET-MAD and D3 (84 atoms): 97 s on 16 vCPUs (Intel Xeon).", "r²SCAN+rVV10 potentials and edges of a bulk crystal in our DFT code, 2 runs (3 to 6 atoms): 5 s each on 16 vCPUs (Intel Xeon).", "HSE06 band edges of a bulk crystal in our DFT code, 2 runs (3 to 6 atoms): 6 s each on 16 vCPUs (AMD EPYC).", "r²SCAN+rVV10 relaxation of a slab in our DFT code, 3 runs (36 to 84 atoms): 20 to 144 s each on 16 vCPUs (AMD EPYC, Intel Xeon).", "r²SCAN+rVV10 single point of a slab in our DFT code, 3 runs (36 to 84 atoms): 15 to 89 s each on 16 vCPUs (AMD EPYC, Intel Xeon)."]}